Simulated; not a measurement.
{"formula": "CaYPt2", "space_group": "Pmn2_1", "property": "orbital make-up of the electronic states", "method": {"name": "r²SCAN, with Löwdin's projections of the states", "program": "our DFT code", "known_error": "In our tests on 61 crystals, our DFT code and VASP agreed within 0.05 eV on a centre and 1 point on a share nine times in ten, but another choice of orbitals often changes a share by 10 to 60% of itself, and typically moves a centre by 0.1 eV, or by 0.3 for an early metal's d and 0.7 for a metal's p."}, "notes": ["Our DFT code projects the states on free atoms' orbitals, made orthogonal by Löwdin's method, and our own script averages over energy, so counts and shares are approximate.", "A shell's centre is the mean energy of the middle 80% of its filled states, over all its element's atoms, and its marks are the means around their 10% and 90% points. Its count includes its share of the bonds, so a formally empty shell has one too.", "Energies are from the Fermi level, and states are counted down to −12 eV, or −17 for Y 4d. A shell may have gaps between its marks, so its centre is a mean and needn't be a level. Weight in a distant band can pull a mark far out, and the centre too.", "Densities of states are of both spins, and are converged to about 5%, except beside narrow peaks and in dips. Those at the Fermi level are averaged over about 0.1 eV, so beside a steep edge they take in its tail.", "The rest of the states lies in shells that aren't named, such as most elements' outer s, or in no orbital, as between the atoms. Most metals' empty p shells aren't projected on, so their neighbours' counts and shares take in part of that weight.", "The empty d shell of Ca is projected on for the shares, and not for the counts.", "The d shells of Ca and Y are wide enough to take in part of the neighbours' states, so their weight in the filled states and at the Fermi level can be too high.", "These states are calculated without spin–orbit coupling, which would split Pt 5d."], "caution": "The crystal's structure or ground state is in some doubt; see the notes after the results.", "structure": {"cell": {"a": 4.367, "b": 7.297, "c": 5.66}, "sites": [["Ca", "2a", 0, 0.0668, 0], ["Y", "2a", 0, 0.5706, 0.231], ["Pt", "2a", 0, 0.2264, 0.5109], ["Pt", "2a", 0, 0.6946, 0.7153]], "relaxed_in": "r²SCAN", "starting_structure": "a guess, made by putting other elements into another crystal's structure, and relaxing or resizing it with learned potentials"}, "values": {"filled_shells": {"Y 4d": {"electrons_per_atom": 2.0, "centre_eV": -2.92, "lower_mark_eV": -4.8, "upper_mark_eV": -0.6}, "Pt 5d": {"electrons_per_atom": 9.2, "centre_eV": -3.11, "lower_mark_eV": -4.4, "upper_mark_eV": -1.9}}, "states_at_the_fermi_level_per_eV_per_atom": 0.34, "mean_states_per_eV_per_atom_in_ranges_from_the_fermi_level": {"−1.5 to 0 eV": 0.28, "−0.3 to 0 eV": 0.33, "0 to 0.3 eV": 0.39, "0 to 1.5 eV": 0.63}, "shares_at_the_fermi_level_percent": {"Y 4d": 31, "Ca 3d": 17, "Pt 5d": 13, "the rest": 39}, "states_at_the_fermi_level_per_eV_per_atom_of_its_element": {"Ca 3d": 0.23, "Y 4d": 0.42, "Pt 5d": 0.091}}, "ground_state": {"method": "r²SCAN", "program": "our DFT code", "energy_above_hull_meV_per_atom": 0, "magnetic_order": "none"}, "notes_on_the_results": {"notes": ["Within 1.5 eV of the Fermi level the density of states, per eV and atom and averaged over about 0.1 eV, is highest (0.99) at the upper end of that range. Within 1.5 eV of the Fermi level it is lowest (0.006) at −1.00 eV.", "The remaining notes are on the crystal's structure and ground state.", "Learned potentials relaxed some other structures of this formula and put them higher, and DFT didn't calculate them, so one may still be lower."]}, "run_times": {"this_property": ["Our DFT code, r²SCAN single point with density of states, 2 runs (8 atoms, 280 k-points, 1,620-point k-mesh for the density of states): 32 to 43 s each on 16 vCPUs (AMD EPYC).", "Of these, the runs added for the analysis of the shells (methods run: r²SCAN) used 11 vCPU-minutes.", "Of these, the runs added for the analysis of the Fermi level (methods run: r²SCAN) used 8.5 vCPU-minutes.", "A calculation may also rest on runs that weren't added for it."]}}